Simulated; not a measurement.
{"series": "Adsorption of the hydrides of group 15 on bare α-quartz SiO₂(0001), closed by siloxane bridges", "what_changes": "the element", "about": "These values are gathered from the members' own records, and the series may have further members that aren't given here. A pair of members is compared in the methods that have both. The methods disagree on it if two put it in opposite orders, each by more than any stated margin, and it's otherwise too close to tell if one is within that margin. Signs are counted likewise. A percentage is null where the mean size is within the margin. Agreement between methods doesn't show that they're right.", "quantities": [{"quantity": "adsorption energy, in eV", "methods_and_checks": ["Plane-wave PAW DFT, with one adsorbate in a periodic slab's cell. A learned potential proposed the poses, r²SCAN+rVV10 relaxed the best, and the other functionals took its lowest structure, which they relaxed again on metals and left as it was elsewhere, so another form may be lower in them. Each value is for the lowest structure found in which the adsorbate stays whole, counted from the clean slab and the free adsorbate, and is negative for binding. A member that reacted in every start, or in effect in its lowest structure, is missing. Reactions weren't searched for and no barrier was calculated, so a member with no remark on a lower product may be only metastable too. Members can also differ in their cell, as each one's coverage shows, and unlike surfaces in their slab's thickness and in how fully they're ended."], "members": [{"member": "NH3", "note": "0.7 per nm²; no bond to the surface; its class is unchecked against measurements", "r²SCAN+rVV10": -0.2, "rev-vdW-DF2": -0.17, "RPBE-D3": -0.16, "HSE06-D3": -0.19, "ωB97M-V": -0.21}, {"member": "PH3", "note": "0.7 per nm²; no bond to the surface; its class is unchecked against measurements", "r²SCAN+rVV10": -0.16, "rev-vdW-DF2": -0.16, "RPBE-D3": -0.19, "HSE06-D3": -0.23, "ωB97M-V": -0.18}, {"member": "AsH3", "note": "0.7 per nm²; no bond to the surface; its class is unchecked against measurements", "r²SCAN+rVV10": -0.17, "rev-vdW-DF2": -0.17, "RPBE-D3": -0.22, "HSE06-D3": -0.26, "ωB97M-V": -0.19}], "agreement": {"margin": 0.05, "all methods": {"on_each_member's_sign": {"agree": 3, "disagree": 0}, "on_each_pair's_order": {"agree": 0, "disagree": 0, "too_close_to_tell": 3}}, "rev-vdW-DF2 against r²SCAN+rVV10": {"on_each_member's_sign": {"agree": 3, "disagree": 0}, "on_each_pair's_order": {"agree": 0, "disagree": 0, "too_close_to_tell": 3}, "mean_difference": 0.01, "mean_absolute_difference_as_percent_of_the_mean_size": 5.7, "mean_absolute_difference_in_changes_between_members_as_percent_of_their_mean_size": null}, "RPBE-D3 against r²SCAN+rVV10": {"on_each_member's_sign": {"agree": 3, "disagree": 0}, "on_each_pair's_order": {"agree": 0, "disagree": 0, "too_close_to_tell": 3}, "mean_difference": -0.0133, "mean_absolute_difference_as_percent_of_the_mean_size": 22.6, "mean_absolute_difference_in_changes_between_members_as_percent_of_their_mean_size": null}, "HSE06-D3 against r²SCAN+rVV10": {"on_each_member's_sign": {"agree": 3, "disagree": 0}, "on_each_pair's_order": {"agree": 0, "disagree": 0, "too_close_to_tell": 3}, "mean_difference": -0.05, "mean_absolute_difference_as_percent_of_the_mean_size": 32.1, "mean_absolute_difference_in_changes_between_members_as_percent_of_their_mean_size": null}, "ωB97M-V against r²SCAN+rVV10": {"on_each_member's_sign": {"agree": 3, "disagree": 0}, "on_each_pair's_order": {"agree": 0, "disagree": 0, "too_close_to_tell": 3}, "mean_difference": -0.0167, "mean_absolute_difference_as_percent_of_the_mean_size": 9.4, "mean_absolute_difference_in_changes_between_members_as_percent_of_their_mean_size": null}}}]}